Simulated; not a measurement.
{"material": "Fm-3m Pd(110) on P2₁3 RuSi(110)", "family": "metals on semiconductors and insulators", "design": {"substrate": "RuSi", "film": "Pd", "fit": 1}, "method": "One abrupt interface between two stoichiometric slabs in vacuum, at 0 K, with the film strained to the substrate. Indices are on the axes of each space group's standard setting. Each crystal was relaxed beforehand in r²SCAN+rVV10 in VASP. The learned potential PET-MAD ranked its faces and endings, and with D3 chose the arrangement, and but for magnetic metals and some other magnets set the film's thinning and inner displacements and each slab's far face, which DFT holds as they are. r²SCAN+rVV10 in our DFT code (PAW, 480 eV, dipole correction) relaxed up to 6 Å on each side of the interface, and the same atoms of each slab alone, for up to three pairs of endings. The values are those of the pair with the highest work of separation less the cost of its two cuts, which is the potential's less what the bare slabs gain in DFT. Band edges are those of the unstrained bulk crystals in HSE06, plus any spin–orbit shift from r²SCAN in VASP, lined up by the atoms' potentials in each slab's middle, and followed to the interface along any field there.", "check_against_measurements": {"summary": "The barriers were compared with published measurements on 249 pairs, whatever face was measured and with a pair's two barriers related by its measured gap, and were 0.45 eV off for electrons and 0.53 for holes (root mean square), with the largest misses on wide gaps. Their differences between two substrates under one metal beat predicting none, though for electrons only narrowly without the gaps of over 5 eV, but those between two metals on one substrate didn't: they were 0.44 eV off against 0.38, though 70% of those measured at 0.2 eV or more had the right sign. The works were compared with those of 62 pairs, mostly from liquid drops on ceramics or glass and then raised by 28% (the median by which the solid metals' calculated surface energies exceed their liquids' measured surface tensions), and were 0.76 J/m² too high on average, most of all on nitrides, SiC and diamond, and their differences were worse than predicting none (1.04 against 0.54 J/m²). The dipole is unchecked. Where two metals' barriers were calculated to differ by 0.65 eV or more, the measured difference was typically a third of that, so a ranking of metals is the calculation's, and may not hold in real contacts. The 25 electron barriers that were calculated at 0.6 eV or less, with 1.5 eV or more for holes, were 0.5 eV too low on average. About a fifth of the library was added after this comparison: most of its magnets, ordered alloys and semimetals, every crystal of over 24 atoms, and those with Pr, Nd or a noble gas. Eleven electron barriers with those metals, seven of them Cr's, were then 0.77 eV off, or 0.43 without Cr on BN, which was 2.2 eV too low. Three more were stopped unfinished.", "properties": {"electron barrier": {"bar": "missed, with an error in a change of substrate of 0.63 eV, against a bar of 0.40 and 1.31 for predicting no change", "least_change_taken_as_resolved": "0.65 eV"}, "hole barrier": {"bar": "missed, with an error in a change of substrate of 0.80 eV, against a bar of 0.40 and 1.71 for predicting no change", "least_change_taken_as_resolved": "0.8 eV"}}, "failed": {"a barrier's change between two metals on one substrate": "an error of 0.44 eV, against a bar of 0.40 and 0.38 for predicting no change", "work of separation": "an error in a change of 1.04 J/m², against a bar of 0.45 and 0.54 for predicting no change"}}, "known_limit": "Against measurements of liquid metals on crystals with a gap, this method's works of separation did worse than predicting no change. They are those of ideal, clean faces, and can be many times the measured ones, above all on diamond, SiC and nitrides.", "warnings": ["Nothing tests how far the two crystals would react in time, or whether this interface could be grown. Other faces, endings or oxygen contents can give very different values."], "caution": "Some of these results are doubtful; see the notes after them.", "substrate": {"formula": "RuSi", "space_group": "P2_13", "lattice_lengths_A": [4.701, 4.701, 4.701], "face": "(110)", "cells_in_the_ending": 1, "outer_planes_before_relaxing": "Si, RuSi at 0.6 Å, Ru₂ at 1.4 Å, RuSi at 2.2 Å", "on_the_relaxed_bare_face": "each element's outermost atom lies at a depth of 0.0 Å for Si and 0.5 Å for Ru", "hse06_gap_eV": 0.7, "r2scan_rvv10_gap_without_spin_orbit_coupling_eV": 0.3, "spin_orbit_coupling_included": true, "bare_ionisation_energy_eV": 5.49, "bare_electron_affinity_eV": 4.8}, "film": {"formula": "Pd", "space_group": "Fm-3m", "lattice_lengths_A": [3.897, 3.897, 3.897], "face": "(110)", "cells_in_the_ending": 1, "outer_planes_before_relaxing": "Pd, Pd at 1.4 Å, Pd at 2.8 Å", "note": "The lattice lengths are the unstrained crystal's, and the bare levels the strained film's.", "bare_work_function_eV": 4.94}, "fit": "3 cells of Pd(110) on 1 of RuSi(110), with [1-1-2] along [001], in 31.3 Å² and 83 atoms; the film is strained by −1.5% and −1.5% in the plane and +2.0% along its normal", "values": {"electron_barrier_eV": 0.4, "hole_barrier_eV": 0.3, "work_of_separation_J_per_m2": 4.48, "shortest_distance_across_A": 2.35, "interface_dipole_eV": -0.26}, "standard_errors": {}, "definitions": {"electron_barrier_eV": "The substrate's conduction edge less the Fermi level.", "hole_barrier_eV": "The Fermi level less the substrate's valence edge.", "work_of_separation_J_per_m2": "The energy to part the interface into two relaxed slabs, with the film still strained.", "shortest_distance_across_A": "The shortest distance between an atom of the substrate and one of the film.", "interface_dipole_eV": "How far joining raises the film's levels against the substrate's, from where a common vacuum level puts them."}, "search": ["the learned potential PET-MAD, with D3's dispersion, relaxed 32 placings, and has a work of separation of 4.73 J/m² for this one", "RuSi ends, before relaxing and in one cell of its face, in Si, RuSi at 0.6 Å, Ru₂ at 1.4 Å, RuSi at 2.2 Å"], "other_endings": [], "bonding": "shortest distance across 2.35 Å (Pd–Si, the film's atom first); contacts within 1.17 times their covalent radii and 0.7 Å of both atoms' shortest: Pd–Si 28.8 per nm² at 2.35–2.80 Å, Pd–Ru 25.6 per nm² at 2.56–3.10 Å", "structure": {"cell_A": [[4.701, 0.0, 0.0], [0.0, 6.648, 0.0], [0.0, 0.0, 48.0]], "symbols": "Si Ru Si Ru Ru Ru Si Si Si Ru Si Ru Ru Ru Si Si Si Ru Si Ru Ru Ru Si Si Si Ru Si Ru Ru Ru Si Si Si Ru Si Ru Ru Ru Si Si Si Ru Si Ru Ru Ru Si Si Si Ru Si Ru Ru Ru Si Si Pd Pd Pd Pd Pd Pd Pd Pd Pd Pd Pd Pd Pd Pd Pd Pd Pd Pd Pd Pd Pd Pd Pd Pd Pd Pd Pd", "substrate_atoms": 56, "positions_from_the_learned_potential_A": [[2.84, 3.23, 6.66], [0.52, 2.63, 7.18], [1.89, 0.64, 7.33], [4.22, 0.1, 7.93], [1.9, 5.0, 8.05], [2.92, 2.42, 8.87], [4.32, 4.45, 8.59], [0.44, 1.73, 9.39], [2.79, 6.61, 9.84], [0.54, 5.86, 10.44], [1.96, 3.95, 10.43], [4.15, 3.34, 11.25], [1.8, 1.66, 11.32], [2.92, 5.78, 12.1], [4.29, 1.08, 12.1], [0.41, 4.99, 12.68], [2.76, 3.32, 13.18], [0.56, 2.53, 13.76], [1.94, 0.58, 13.76], [4.14, 0.0, 14.56], [1.79, 4.99, 14.62], [2.92, 2.46, 15.42], [4.29, 4.4, 15.42], [0.41, 1.66, 16.0], [2.76, 0.0, 16.5], [0.56, 5.85, 17.08], [1.94, 3.91, 17.08], [4.14, 3.32, 17.88], [1.79, 1.66, 17.95], [2.92, 5.78, 18.75], [4.29, 1.08, 18.75], [0.41, 4.99, 19.33], [2.76, 3.32, 19.82], [0.56, 2.53, 20.41], [1.94, 0.58, 20.41], [4.14, 0.0, 21.21], [1.79, 4.99, 21.27], [2.92, 2.46, 22.07], [4.29, 4.4, 22.07], [0.41, 1.66, 22.65], [2.76, 0.0, 23.15], [0.56, 5.85, 23.73], [1.94, 3.91, 23.73], [4.15, 3.3, 24.54], [1.79, 1.67, 24.62], [2.9, 5.76, 25.35], [4.31, 1.06, 25.42], [0.38, 4.97, 25.99], [2.75, 3.29, 26.42], [0.49, 2.57, 27.17], [1.9, 0.62, 26.94], [4.19, 6.64, 27.68], [1.82, 4.96, 27.83], [2.83, 2.32, 28.58], [4.29, 4.43, 28.91], [1.44, 0.29, 29.33], [3.66, 0.07, 41.34], [1.31, 0.08, 40.03], [3.66, 0.08, 38.6], [1.3, 0.07, 37.2], [3.65, 0.08, 35.83], [1.3, 0.08, 34.44], [3.65, 0.07, 33.05], [1.3, 0.1, 31.67], [3.68, 0.07, 30.25], [0.53, 2.29, 41.34], [2.88, 2.29, 40.03], [0.52, 2.29, 38.6], [2.87, 2.29, 37.2], [0.52, 2.29, 35.83], [2.87, 2.29, 34.41], [0.51, 2.3, 33.0], [2.87, 2.28, 31.6], [0.47, 2.37, 30.02], [2.09, 4.51, 41.34], [4.44, 4.51, 40.03], [2.09, 4.51, 38.6], [4.44, 4.51, 37.2], [2.09, 4.51, 35.83], [4.44, 4.5, 34.42], [2.1, 4.5, 33.05], [4.46, 4.5, 31.6], [2.12, 4.49, 30.34]], "relaxed_positions_A": [[2.84, 3.23, 6.66], [0.52, 2.63, 7.18], [1.89, 0.64, 7.33], [4.22, 0.1, 7.93], [1.9, 5.0, 8.05], [2.92, 2.42, 8.87], [4.32, 4.45, 8.59], [0.44, 1.73, 9.39], [2.79, 6.61, 9.84], [0.54, 5.86, 10.44], [1.96, 3.95, 10.43], [4.15, 3.34, 11.25], [1.8, 1.66, 11.32], [2.92, 5.78, 12.1], [4.29, 1.08, 12.1], [0.41, 4.99, 12.68], [2.76, 3.32, 13.18], [0.56, 2.53, 13.76], [1.94, 0.58, 13.76], [4.14, 0.0, 14.56], [1.79, 4.99, 14.62], [2.92, 2.46, 15.42], [4.29, 4.4, 15.42], [0.41, 1.66, 16.0], [2.76, 0.0, 16.5], [0.56, 5.85, 17.08], [1.94, 3.91, 17.08], [4.14, 3.32, 17.88], [1.79, 1.66, 17.95], [2.92, 5.78, 18.75], [4.29, 1.08, 18.75], [0.41, 4.99, 19.33], [2.76, 3.32, 19.82], [0.56, 2.53, 20.41], [1.94, 0.58, 20.41], [4.14, 0.0, 21.21], [1.79, 4.99, 21.27], [2.92, 2.46, 22.07], [4.29, 4.4, 22.07], [0.41, 1.66, 22.65], [2.76, 0.0, 23.15], [0.56, 5.85, 23.73], [1.94, 3.91, 23.73], [4.15, 3.3, 24.54], [1.79, 1.66, 24.61], [2.9, 5.76, 25.34], [4.32, 1.04, 25.43], [0.39, 4.98, 26.0], [2.74, 3.3, 26.4], [0.5, 2.53, 27.16], [1.87, 0.55, 26.96], [4.19, 6.63, 27.7], [1.81, 4.94, 27.85], [2.83, 2.3, 28.54], [4.24, 4.42, 28.89], [1.45, 0.31, 29.38], [3.67, 0.11, 41.41], [1.32, 0.11, 40.1], [3.67, 0.11, 38.67], [1.32, 0.11, 37.26], [3.67, 0.11, 35.89], [1.32, 0.12, 34.49], [3.68, 0.12, 33.09], [1.33, 0.15, 31.71], [3.72, 0.14, 30.29], [0.54, 2.32, 41.41], [2.89, 2.32, 40.1], [0.54, 2.33, 38.67], [2.89, 2.32, 37.26], [0.53, 2.32, 35.89], [2.88, 2.33, 34.46], [0.53, 2.35, 33.05], [2.89, 2.34, 31.64], [0.48, 2.43, 30.01], [2.11, 4.54, 41.41], [4.46, 4.54, 40.1], [2.1, 4.54, 38.67], [4.45, 4.54, 37.26], [2.1, 4.54, 35.89], [4.46, 4.54, 34.47], [2.12, 4.55, 33.09], [4.49, 4.54, 31.65], [2.14, 4.57, 30.37]], "largest_force_eV_per_A": 0.046}, "notes_on_the_results": {"warnings": ["Alone, the slab of RuSi has states deep in its gap, as a face that isn't fully reconstructed does. Its bare levels, the dipole and the work may therefore be far from a real surface's, and so may the line-up where the crystals hardly bond.", "The joined cell has rearranged, moving an atom of Si in RuSi by 1.7 Å, and another search could end elsewhere."]}, "run_times": ["structure search with the learned potential PET-MAD and D3 (83 atoms): 166 s on 16 vCPUs (AMD EPYC).", "r²SCAN+rVV10 potentials and edges of a bulk crystal in our DFT code (8 atoms): 6 s on 16 vCPUs (AMD EPYC).", "HSE06 band edges of a bulk crystal in our DFT code (8 atoms): 9 s on 16 vCPUs (AMD EPYC).", "r²SCAN+rVV10 relaxation of a slab in our DFT code, 3 runs (27 to 83 atoms): 80 to 358 s each on 16 vCPUs (AMD EPYC).", "r²SCAN+rVV10 single point of a slab in our DFT code, 3 runs (27 to 83 atoms): 63 to 327 s each on 16 vCPUs (AMD EPYC)."]}